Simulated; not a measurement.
{"series": "Local modes of B_Ge–H_i(0) across hosts", "what_changes": "the host", "about": "These values are gathered from the members' own records, and the series may have further members that aren't given here. A pair of members is compared in the methods that have both. The methods disagree on it if two put it in opposite orders, each by more than any stated margin, and it's otherwise too close to tell if one is within that margin. Signs are counted likewise. A percentage is null where the mean size is within the margin. Agreement between methods doesn't show that they're right.", "quantities": [{"quantity": "the harmonic wavenumber of the highest local vibrational mode of the defect's light atoms and their neighbours, in cm⁻¹", "methods_and_checks": ["Plane-wave PAW DFT in VASP, by finite displacements, in cells of 64 to 224 sites. Each method relaxes the defect itself, on one fixed lattice. A mode counts as local only outside the host's phonon bands, so a defect with none may still vibrate faster than one whose mode lies in a gap between them. Another method's value is for the mode that is highest in r²SCAN, though it may not be that method's own highest. It's r²SCAN's value times their ratio, which may be from a smaller cell or fewer k-points. A small v is a vacancy. For modes of H, r²SCAN passed a check against 43 measured lines, mostly stretches, in Si, Ge, III–V and II–VI compounds and oxides. Taking the anharmonic fundamental where one is given, it was 3.3% off on average and 12% at worst, and its changes between defects in one host were 15% off, with the right sign in all 61 that were over 3%. Ten of those stretches have only a harmonic value, which was 5% too high on average. With the same anharmonic shifts, HSE06 was about 4% off (mostly too high), PBEsol 6% (mostly too low) and RPBE 3%."], "members": [{"member": "SiGe, ordered as zinc blende (the real alloy is random)", "note": "In r²SCAN it lies 351% above the host's phonon bands. The light atom with the largest share is H (98%), which is nearest to B at 1.35 Å and Si at 1.63 Å.", "r²SCAN": 1875.0, "HSE06": 1943.0, "PBEsol": 1888.0, "RPBE": 1901.0}, {"member": "germanium", "note": "In r²SCAN it lies 537% above the host's phonon bands. The light atom with the largest share is H (97%), which is nearest to B at 1.31 Å and Ge at 1.74 Å.", "r²SCAN": 1890.0, "HSE06": 1962.0, "PBEsol": 1900.0, "RPBE": 1963.0}], "agreement": {"margin": 10.0, "all methods": {"on_each_member's_sign": {"agree": 2, "disagree": 0}, "on_each_pair's_order": {"agree": 1, "disagree": 0}}, "HSE06 against r²SCAN": {"on_each_member's_sign": {"agree": 2, "disagree": 0}, "on_each_pair's_order": {"agree": 1, "disagree": 0}, "mean_difference": 70.0, "mean_absolute_difference_as_percent_of_the_mean_size": 3.7, "mean_absolute_difference_in_changes_between_members_as_percent_of_their_mean_size": 26.7}, "PBEsol against r²SCAN": {"on_each_member's_sign": {"agree": 2, "disagree": 0}, "on_each_pair's_order": {"agree": 1, "disagree": 0}, "mean_difference": 11.5, "mean_absolute_difference_as_percent_of_the_mean_size": 0.6, "mean_absolute_difference_in_changes_between_members_as_percent_of_their_mean_size": 20.0}, "RPBE against r²SCAN": {"on_each_member's_sign": {"agree": 2, "disagree": 0}, "on_each_pair's_order": {"agree": 1, "disagree": 0}, "mean_difference": 49.5, "mean_absolute_difference_as_percent_of_the_mean_size": 2.6, "mean_absolute_difference_in_changes_between_members_as_percent_of_their_mean_size": 313.3}}}]}